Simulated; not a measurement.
{"film": "amorphous In–Zn oxide (In:Zn = 2:1)", "defect": "an oxygen vacancy", "series": "Oxygen vacancies in amorphous In–Zn oxide (In:Zn = 2:1), from site to site", "method": "Plane-wave PAW DFT in our DFT code, at the one k-point (¼, ¼, ¼) and at the film's own fixed lattice. r²SCAN found the structures, with the middle of a smooth cutoff at 330 eV in the searches and then at 540 eV. HSE06, DD-PBE0 and HISS are single points at those structures, at 510 eV. DD-PBE0 has 1/ε∞ = 0.246 of exact exchange, by the film's calculated ε∞, and HISS is a double range-separated hybrid. An even number of electrons was relaxed without spin, and then tested for a lower magnetic state in r²SCAN, but in the hybrids only at saddles with a narrow gap. \"HSE06, relaxed\" is no single point, but has each structure converged again in HSE06. At each charge DFT relaxed starting structures about the site, and for a full shell that stayed there a learned potential proposed more. The lowest form at the site was taken, which needn't be the lowest in the cell. Where hops were searched, it then settled, step by step, into any lower minimum that it reaches with its electrons kept, either over less than 0.2 eV or, if that minimum is no hop away, by a way no higher than its lowest hop. Values are for the settled form unless they say otherwise. A vacancy lies at that O site of the perfect film which is left over when all O are matched to those by the least movement, so it can move while trapped electrons stay on some of the same metals. An ionised one often settles at another site, and its main level then includes that move. Annealing, which wasn't done, would let an ionised one find lower sites and the glass close up further about it, and so raise its levels. A hop moves an O or H by over 1.5 Å to another site, or changes what an H is bonded to. It keeps any trapped electrons at every minimum and saddle on its way, and in r²SCAN has a barrier back of at least 0.15 eV. Its barrier is r²SCAN's highest saddle over the start, with no zero-point energy or correction for images. Where it has several, those within 0.1 eV of that one were tested too, and some lower ones, as where its prefactor is large. Its rate adds the waiting time over any of them that lengthens the wait by a quarter or more in some method. An untested one may still be the slowest. A rate is along that one way, and counts no time in any minimum but the start. A hop's end may fall further. A single hop may be undone, so these aren't the activation energies of diffusion. Climbing-image nudged elastic bands (NEBs) ran towards the likeliest neighbouring minima. A saddle was sought at each hump, and any that converged was relaxed down both sides, until saddles, or NEBs with no hump, joined the two ends, or a few rounds had run. The lowest hops found are given, with each sort of end in turn. Rates are from harmonic transition-state theory with quantum modes and no thermal expansion, times Skodje and Truhlar's tunnelling factor for a parabolic barrier. A prefactor is one saddle's rate divided by exp(−barrier/kT), so it includes the zero-point energy, which the barrier leaves out. Every method's rate has r²SCAN's prefactor, in which any other mode within 15 cm⁻¹ of zero counts as 15. The modes are the whole cell's, at the lower cutoff. Structures and charges are r²SCAN's. In, Ga and Zn count as bonded to O within 2.65, 2.35 and 2.5 Å, and to H within 2.45, 2.2 and 2.25. A bond to O is broken or made if it passes that by 0.15 Å on both sides. Coordinates are in Å from the O, the vacant site, the H or the middle of two H.", "film's_making": "The film is modelled by 8 cubic, periodic and stoichiometric cells of 168 atoms, with no surface and no hydrogen of their own. A learned potential cooled each from a melt, at 30 K/ps from 1,900 to 700 K, at no pressure. Most compositions were cooled more slowly, but those like this one then tend to crystallise. r²SCAN relaxed the cells to zero pressure, though a cube keeps a shear stress of about 1 GPa, and aged them: it put a vacancy (neutral, and +2) or a proton at each O, or a hydride beside each metal atom, relaxed, undid that and relaxed again, and kept any form that was over 0.04 eV lower with no O–O or metal–metal bond. A wider search can still find lower ones. A sputtered or ALD film isn't made so, and its structure may differ.", "known_errors": "At 34 sites r²SCAN's search was repeated with twice the effort and another seed. Of their 50 lowest barriers, 37 stayed within 0.05 eV. The rest moved by a median of 24%, and three several-fold, mostly as the defect began in another form. At the full cutoff and with opposite finite differences, 12 hops' r²SCAN prefactors moved by 0.08 of a decade (root mean square; 20%), but the harmonic approximation itself wasn't tested. Converged again in cells eight times as large, in r²SCAN at the lower cutoff, 61 barriers moved by 0.10 eV (root mean square; 12% of their mean), and most where the defect rearranges the film widely. Nine more had saddles whose filled level lay over r²SCAN's conduction edge or within 0.3 eV of it, and at least four of those ionised. Even with their electrons kept at the defect, the nine fell by 25% on average (17% in HSE06 at those structures), and two by over 75%. At the same structures, 31 r²SCAN barriers differed in VASP by 0.05 eV (root mean square; 6%). Against the RPA at the same structures, 36 barriers of defects with H were on average 12% lower in r²SCAN, and 7 to 8% in HSE06 and DD-PBE0, while HISS's scattered by 12%. For 24 of bare vacancies, the root mean square difference was 5% in HSE06 and DD-PBE0, 10% in r²SCAN and 14% in HISS. ", "lab_check": "We found no measured barrier or rate that is known to be this defect's, so these values are unchecked. Models of films' anneals and transistors' drift that were built on like calculations have missed their tests against measurements.", "cell": {"atoms": "In48 Zn24 O96", "side_Å": 13.08, "film's_density_g/cm³": 6.48}, "site": "cell 8, site 105 (In4), an O that was chosen at random, apart from its cell's others", "charges": [{"charge": "+2", "start": {"vacant_O_site_in_the_perfect_film": {"its_metals_(and_how_many_O_each_has)": "In at 2.05 Å (6 O), In at 2.10 Å (6 O), In at 2.20 Å (6 O), In at 2.34 Å (6 O)", "Bader_charge_e": -1.3, "electron's_potential_energy_over_the_mean_at_O_eV": 0.71}}, "search": "10 relaxations at neighbouring places, 7 NEBs and 9 saddles, after pooling with another search in this cell", "hops": [{"hop": "the vacancy moves", "saddles_on_the_way": 3, "at_the_highest": "a rearrangement on the way", "film's_change": {"furthest_move": "O by 1.51 Å", "move_over_0.5_Å": "6 O and 3 In", "bonds_broken": "5 In–O and 3 Zn–O", "bonds_made": "5 In–O and 4 Zn–O"}, "saddle": {"its_unstable_mode_moves_most": "Zn", "moving_O's_metals": "Zn at 1.97 Å (5 O), In at 2.12 Å (6 O), In at 2.30 Å (6 O)", "atoms_within_3.5_Å_of_the_moving_O_xyz": "O 0.00 0.00 0.00; Zn -1.23 -1.53 -0.24; In 2.11 0.20 0.18; In -0.42 -0.13 2.26; Zn 0.20 -0.57 -2.47; O 1.65 -1.03 2.03; O -1.65 -0.65 -2.18; O -0.94 -2.23 1.57; O 1.66 2.12 1.29; O 2.64 1.73 -1.25", "imaginary_wavenumber_cm⁻¹": 81}, "end": {"metals_about_the_emptied_site": "In3Zn"}, "end_over_the_start_eV": {"r²SCAN": 0.36, "HSE06": 0.46, "DD-PBE0": 0.46, "HISS": 0.54, "HSE06, relaxed": 0.45}, "barrier_eV": {"r²SCAN": 0.57, "HSE06": 0.72, "DD-PBE0": 0.71, "HISS": 0.85, "HSE06, relaxed": 0.69}, "barrier's_range_across_methods": {"eV": 0.29, "percent_of_their_mean": 41}, "repeats": [{"method": "Exact exchange with RPA correlation in our DFT code, on r²SCAN's orbitals, with a screening cutoff of 200 eV and at the same k-point and structures. The program warns of so coarse a mesh, but in one InGaZnO₄ cell a 2×2×2 one moved a level and two barriers by under 0.01 eV (about 1% of a barrier).", "barrier_eV": 0.67}], "zero-point_change_eV": -0.07, "other_saddles_that_slow_it": [{"over_r²SCAN's_highest_eV": {"r²SCAN": -0.17, "HSE06": -0.25, "DD-PBE0": -0.25, "HISS": -0.35}, "imaginary_wavenumber_cm⁻¹": 93, "zero-point_change_eV": -0.02, "prefactor_THz": {"100 °C": 13.0, "250 °C": 13.0, "400 °C": 13.0}}], "rates": {"100 °C": {"prefactor_THz": 2200.0, "log10_of_the_rate_per_second": {"r²SCAN": 7.4, "HSE06": 5.7, "DD-PBE0": 5.7, "HISS": 3.8, "HSE06, relaxed": 6.0}, "range_in_decades": 3.6}, "250 °C": {"prefactor_THz": 1900.0, "log10_of_the_rate_per_second": {"r²SCAN": 9.2, "HSE06": 8.2, "DD-PBE0": 8.2, "HISS": 7.0, "HSE06, relaxed": 8.5}, "range_in_decades": 2.2}, "400 °C": {"prefactor_THz": 1700.0, "log10_of_the_rate_per_second": {"r²SCAN": 10.1, "HSE06": 9.4, "DD-PBE0": 9.5, "HISS": 8.7, "HSE06, relaxed": 9.7}, "range_in_decades": 1.4}}, "notes": ["Its prefactor is unusually large, as the modes are much softer at the saddle. The harmonic rate may be too high.", "Its rates count the other saddle given too, while the barrier and the prefactor beside them are those of r²SCAN's highest alone. A height over it is from single points at both saddles, as the search left them, with spin tested only at a narrow gap. Relaxed HSE06 takes HSE06's."]}, {"hop": "the vacancy moves", "saddles_on_the_way": 1, "film's_change": {"furthest_move": "O by 2.13 Å", "move_over_0.5_Å": "2 O", "bonds_broken": "2 Zn–O", "bonds_made": "2 In–O"}, "saddle": {"its_unstable_mode_moves_most": "O", "moving_O's_metals": "In at 2.00 Å (5 O), In at 2.01 Å (6 O), Zn at 2.09 Å (5 O)", "atoms_within_3.5_Å_of_the_moving_O_xyz": "O 0.00 0.00 0.00; In -0.88 -0.13 1.79; In 1.66 0.40 -1.06; Zn -1.35 1.20 -1.05; O -2.59 0.01 0.38; O 0.94 -1.27 -2.29; O 0.21 1.58 -2.30; In 0.35 -2.73 -0.93; O 1.05 -0.84 2.72; O 3.16 -0.65 0.03; O -1.66 -2.91 -0.16; O -2.06 2.72 0.01; O -2.24 0.02 -2.57; Zn -0.93 2.98 1.51; In -3.00 -1.41 -1.10", "imaginary_wavenumber_cm⁻¹": 101}, "end": {"metals_about_the_emptied_site": "In2Zn2"}, "end_over_the_start_eV": {"r²SCAN": 0.26, "HSE06": 0.33, "DD-PBE0": 0.33, "HISS": 0.44, "HSE06, relaxed": 0.33}, "barrier_eV": {"r²SCAN": 0.69, "HSE06": 0.72, "DD-PBE0": 0.72, "HISS": 0.81, "HSE06, relaxed": 0.71}, "barrier's_range_across_methods": {"eV": 0.12, "percent_of_their_mean": 17}, "zero-point_change_eV": -0.02, "rates": {"100 °C": {"prefactor_THz": 13.0, "log10_of_the_rate_per_second": {"r²SCAN": 3.8, "HSE06": 3.3, "DD-PBE0": 3.4, "HISS": 2.2, "HSE06, relaxed": 3.5}, "range_in_decades": 1.6}, "250 °C": {"prefactor_THz": 13.0, "log10_of_the_rate_per_second": {"r²SCAN": 6.5, "HSE06": 6.1, "DD-PBE0": 6.1, "HISS": 5.3, "HSE06, relaxed": 6.2}, "range_in_decades": 1.2}, "400 °C": {"prefactor_THz": 12.0, "log10_of_the_rate_per_second": {"r²SCAN": 7.9, "HSE06": 7.7, "DD-PBE0": 7.7, "HISS": 7.0, "HSE06, relaxed": 7.7}, "range_in_decades": 0.9}}}, {"hop": "the vacancy moves", "saddles_on_the_way": 1, "film's_change": {"furthest_move": "O by 2.27 Å", "move_over_0.5_Å": "1 O", "bonds_broken": "2 In–O", "bonds_made": "2 In–O"}, "saddle": {"its_unstable_mode_moves_most": "O", "moving_O's_metals": "In at 1.99 Å (5 O), In at 2.08 Å (5 O), In at 2.60 Å (7 O), In at 2.64 Å (6 O)", "atoms_within_3.5_Å_of_the_moving_O_xyz": "O 0.00 0.00 0.00; In -0.62 -0.44 -1.84; In 1.73 0.81 0.84; In -2.06 -1.31 0.88; O -0.12 -1.32 2.27; O -0.75 -2.48 -0.49; In 1.06 -2.36 0.53; O 0.16 1.76 2.03; In -1.56 2.26 0.79; O 2.16 1.66 -0.95; O -2.68 -0.59 -1.08; O -2.33 0.61 1.84; O 2.62 -1.08 1.25; O -0.44 1.35 -2.85; In -0.78 0.37 3.39; In 0.70 2.86 -1.89", "imaginary_wavenumber_cm⁻¹": 138}, "end": {"metals_about_the_emptied_site": "In4"}, "end_over_the_start_eV": {"r²SCAN": 0.62, "HSE06": 0.59, "DD-PBE0": 0.59, "HISS": 0.55, "HSE06, relaxed": 0.57}, "barrier_eV": {"r²SCAN": 0.86, "HSE06": 0.82, "DD-PBE0": 0.82, "HISS": 0.78, "HSE06, relaxed": 0.81}, "barrier's_range_across_methods": {"eV": 0.08, "percent_of_their_mean": 9}, "zero-point_change_eV": 0.0, "rates": {"100 °C": {"prefactor_THz": 17.0, "log10_of_the_rate_per_second": {"r²SCAN": 1.6, "HSE06": 2.1, "DD-PBE0": 2.1, "HISS": 2.7, "HSE06, relaxed": 2.2}, "range_in_decades": 1.0}, "250 °C": {"prefactor_THz": 19.0, "log10_of_the_rate_per_second": {"r²SCAN": 5.0, "HSE06": 5.4, "DD-PBE0": 5.3, "HISS": 5.7, "HSE06, relaxed": 5.4}, "range_in_decades": 0.7}, "400 °C": {"prefactor_THz": 20.0, "log10_of_the_rate_per_second": {"r²SCAN": 6.9, "HSE06": 7.1, "DD-PBE0": 7.1, "HISS": 7.4, "HSE06, relaxed": 7.2}, "range_in_decades": 0.6}}}, {"hop": "the vacancy moves", "saddles_on_the_way": 1, "film's_change": {"furthest_move": "O by 2.24 Å", "move_over_0.5_Å": "1 O", "bonds_broken": "1 In–O", "bonds_made": "3 In–O"}, "saddle": {"its_unstable_mode_moves_most": "O", "moving_O's_metals": "In at 2.05 Å (6 O), In at 2.07 Å (6 O), In at 2.20 Å (5 O)", "atoms_within_3.5_Å_of_the_moving_O_xyz": "O 0.00 0.00 0.00; In 0.83 -0.92 1.63; In -0.36 1.64 -1.21; In -1.06 -1.59 -1.10; O 0.55 -2.49 -0.12; O -1.51 0.07 -2.22; O -0.68 0.36 2.68; O -1.69 2.44 0.11; In -2.37 1.08 1.52; In 2.73 0.27 -1.68; O 1.40 2.95 0.12; O 1.36 1.76 -2.48; O 2.10 0.68 2.50; O 1.87 -1.38 -2.44", "imaginary_wavenumber_cm⁻¹": 114}, "end": {"metals_about_the_emptied_site": "In3Zn"}, "end_over_the_start_eV": {"r²SCAN": 0.59, "HSE06": 0.68, "DD-PBE0": 0.68, "HISS": 0.82, "HSE06, relaxed": 0.67}, "barrier_eV": {"r²SCAN": 1.03, "HSE06": 1.11, "DD-PBE0": 1.11, "HISS": 1.28, "HSE06, relaxed": 1.1}, "barrier's_range_across_methods": {"eV": 0.25, "percent_of_their_mean": 22}, "zero-point_change_eV": -0.07, "rates": {"100 °C": {"prefactor_THz": 2300.0, "log10_of_the_rate_per_second": {"r²SCAN": 1.5, "HSE06": 0.3, "DD-PBE0": 0.4, "HISS": -1.9, "HSE06, relaxed": 0.5}, "range_in_decades": 3.3}, "250 °C": {"prefactor_THz": 2000.0, "log10_of_the_rate_per_second": {"r²SCAN": 5.4, "HSE06": 4.6, "DD-PBE0": 4.6, "HISS": 3.0, "HSE06, relaxed": 4.7}, "range_in_decades": 2.4}, "400 °C": {"prefactor_THz": 1800.0, "log10_of_the_rate_per_second": {"r²SCAN": 7.6, "HSE06": 6.9, "DD-PBE0": 6.9, "HISS": 5.7, "HSE06, relaxed": 7.0}, "range_in_decades": 1.9}}, "notes": ["Its prefactor is unusually large, as the modes are much softer at the saddle. The harmonic rate may be too high."]}]}, {"charge": "0", "start": {"vacant_O_site_in_the_perfect_film": {"its_metals_(and_how_many_O_each_has)": "In at 2.05 Å (6 O), In at 2.10 Å (6 O), In at 2.20 Å (6 O), In at 2.34 Å (6 O)", "Bader_charge_e": -1.3, "electron's_potential_energy_over_the_mean_at_O_eV": 0.71}, "trapped_electrons": {"of_the_highest_filled_level": "In with 4 O has 18% (and gains 0.66 e), In with 5 O has 6% (and gains 0.21 e)", "closest_of_those_metals": "In–In at 3.13 Å, against 3.30 in the perfect film"}}, "search": "11 relaxations at neighbouring places, 6 NEBs and 7 saddles", "ionising": "It can give electrons to the conduction band. In r²SCAN the lowest such way found has its top 0.19 eV over the start. That is only an upper bound, and has no rate, since the band lies well over its true edge at this k-point.", "hops": "None with a converged saddle and its electrons trapped all the way was found within about 3.5 eV, which doesn't show that there is none."}], "note_on_the_runs": "A run of rough relaxations has up to four, with the time of all and the steps of the longest.", "run_times": ["rough r²SCAN relaxations of a search, in our DFT code, 6 runs (167 atoms): 308 to 597 s each on 4 vCPUs (AMD EPYC).", "rough r²SCAN bands, with their saddles and descents, in our DFT code, 13 runs (167 atoms): 88 to 1,305 s each on 8 vCPUs (AMD EPYC, Intel Xeon).", "a rough r²SCAN saddle and its descents, in our DFT code, 2 runs (167 atoms): 347 to 403 s each on 4 vCPUs (AMD EPYC, AMD EPYC 9755).", "r²SCAN saddle search and single point, in our DFT code, 5 runs (167 atoms): 186 to 761 s each on 8 vCPUs (AMD EPYC, AMD EPYC 9755, Intel Xeon).", "single points in HSE06, DD-PBE0, HISS, with the search for lower states, in our DFT code, 4 runs (167 atoms): 37 to 41 s each on one H100.", "HSE06 saddle search and single point, in our DFT code (167 atoms): 31 s on one H100.", "r²SCAN relaxation and single point, in our DFT code, 4 runs (167 atoms): 202 to 264 s each on 8 vCPUs (AMD EPYC, AMD EPYC 9755).", "HSE06 relaxation and single point, in our DFT code, 2 runs (167 atoms): 20 to 21 s each on one H100.", "the whole cell's rough r²SCAN force constants, by finite differences, in our DFT code, 4 runs (167 atoms): 174 to 198 s each on one H200.", "the whole cell's rough r²SCAN force constants, by finite differences, in our DFT code, 2 runs (167 atoms): 173 to 252 s each on one H100.", "single points in HSE06, DD-PBE0, HISS, with the search for lower states, in our DFT code, 4 runs (167 atoms): 38 to 46 s each on one H200.", "HSE06 saddle search and single point, in our DFT code, 3 runs (167 atoms): 29 to 33 s each on one H200.", "HSE06 relaxation and single point, in our DFT code, 2 runs (167 atoms): 25 to 29 s each on one H200.", "single point with r²SCAN, then the RPA, in our DFT code (167 atoms): 91 s on one H200.", "single point with r²SCAN, then the RPA, in our DFT code (167 atoms): 100 s on one H100.", "single points in r²SCAN, HSE06, DD-PBE0, HISS, with the search for lower states, in our DFT code, 2 runs (167 atoms): 40 s each on one H100."]}